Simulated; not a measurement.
{"formula": "Cs5HAt4", "space_group": "I4", "property": "orbital make-up of the electronic states", "method": {"name": "r²SCAN+rVV10, with Löwdin's projections of the states", "program": "our DFT code", "known_error": "In our tests on 61 crystals, our DFT code and VASP agreed within 0.05 eV on a centre and 1 point on a share nine times in ten, but another choice of orbitals often changes a share by 10 to 60% of itself, and typically moves a centre by 0.1 eV, or by 0.3 for an early metal's d and 0.7 for a metal's p."}, "notes": ["Our DFT code projects the states on free atoms' orbitals, made orthogonal by Löwdin's method, and our own script averages over energy, so counts and shares are approximate.", "A shell's centre is the mean energy of the middle 80% of its filled states, over all its element's atoms, and its marks are the means around their 10% and 90% points. Its count includes its share of the bonds, so a formally empty shell has one too.", "Energies are from the valence-band top, and states are counted down to −12 eV, or −17 for Cs 5p and At 6p. A shell may have gaps between its marks, so its centre is a mean and needn't be a level. Weight in a distant band can pull a mark far out, and the centre too.", "The shares of the highest filled and the lowest empty state are means over any states that are degenerate with them. Those within 0.3 eV can differ, since a flatter band nearby can outweigh that state.", "The empty d shell of Cs isn't projected on, so the other atoms' shares take in part of that weight.", "These states are calculated without spin–orbit coupling, which would split At 6p and Cs 5p.", "The remaining notes are on the crystal's structure and ground state.", "Nearly all the compounds of At from which the hull is built are copies of like elements' compounds, so a missing competing phase is likelier than usual.", "Spin–orbit coupling, left out unless a result names it, is strong in At. In our r²SCAN tests it raised four astatides' formation energies by 0.2 eV per At atom, lowered KAtF₄'s by as much, and narrowed the astatides' gaps by up to 0.9 eV.", "The gap in r²SCAN+rVV10 is typically 20 to 30% too narrow, by our tests."], "caution": "Some of these results are doubtful; see the notes after them.", "values": {"filled_shells": {"Cs 5p": {"electrons_per_atom": 6.0, "centre_eV": -8.2, "lower_mark_eV": -8.3, "upper_mark_eV": -8.1}, "H 1s": {"electrons_per_atom": 1.6, "centre_eV": -0.06, "lower_mark_eV": -0.2, "upper_mark_eV": 0.0}, "At 6p": {"electrons_per_atom": 5.7, "centre_eV": -1.32, "lower_mark_eV": -1.7, "upper_mark_eV": -1.0}}, "shares_within_0.3_eV_of_the_valence_band_top_percent": {"H 1s": 79, "At 6p": 4, "the rest": 18}, "shares_within_0.3_eV_of_the_conduction_band_bottom_percent": {"H 1s": 10, "At 6p": 2, "the rest": 88}, "shares_of_the_highest_filled_state_percent": {"H 1s": 82, "At 6p": 3, "the rest": 15}, "shares_of_the_lowest_empty_state_percent": {"H 1s": 13, "the rest": 87}}, "structure": {"cell": {"a": 11.887, "c": 7.73}, "sites": [["Cs", "2a", 0, 0, 0], ["Cs", "8c", 0.0926, 0.2641, 0.4431], ["H", "2a", 0, 0, 0.405], ["At", "8c", 0.0847, 0.3062, 0.9412]], "relaxed_in": "r²SCAN+rVV10", "starting_structure": "a guess, made by putting other elements into another crystal's structure, with its cell estimated from like compounds, by learned potentials and a fit to DFT's volumes"}, "ground_state": {"method": "r²SCAN+rVV10", "program": "our DFT code", "energy_above_hull_meV_per_atom": 67, "magnetic_order": "none"}, "notes_on_the_results": {"notes": ["The highest energy at which Cs 5p holds most of the states is −8.04 eV, and the next band begins 6.15 eV above that.", "The rest of the states lies in shells that aren't named, such as most elements' outer s, or in no orbital, as between the atoms. At the conduction-band bottom it is so large that the named shells are a poor description. Most metals' empty p shells aren't projected on, so their neighbours' counts and shares take in part of that weight."]}, "run_times": {"this_property": ["Our DFT code, r²SCAN+rVV10 single point with density of states (10 atoms, 4×4×4 k-mesh, 9×9×9 k-mesh for the density of states): 53 s on 16 vCPUs (AMD EPYC)."]}}